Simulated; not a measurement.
{"formula": "Ba2AuAt", "space_group": "R-3m", "property": "orbital make-up of the electronic states", "method": {"name": "r²SCAN+rVV10, with Löwdin's projections of the states", "program": "our DFT code", "known_error": "In our tests on 61 crystals, our DFT code and VASP agreed within 0.05 eV on a centre and 1 point on a share nine times in ten, but another choice of orbitals often changes a share by 10 to 60% of itself, and typically moves a centre by 0.1 eV, or by 0.3 for an early metal's d and 0.7 for a metal's p."}, "notes": ["Our DFT code projects the states on free atoms' orbitals, made orthogonal by Löwdin's method, and our own script averages over energy, so counts and shares are approximate.", "A shell's centre is the mean energy of the middle 80% of its filled states, over all its element's atoms, and its marks are the means around their 10% and 90% points. Its count includes its share of the bonds, so a formally empty shell has one too.", "Energies are from the Fermi level, and states are counted down to −12 eV, or −17 for Ba 5p and At 6p. A shell may have gaps between its marks, so its centre is a mean and needn't be a level. Weight in a distant band can pull a mark far out, and the centre too.", "Densities of states are of both spins, and are converged to about 5%, except beside narrow peaks and in dips. Those at the Fermi level are averaged over about 0.1 eV, so beside a steep edge they take in its tail.", "The rest of the states lies in shells that aren't named, such as most elements' outer s, or in no orbital, as between the atoms. Most metals' empty p shells aren't projected on, so their neighbours' counts and shares take in part of that weight.", "The empty d shell of Ba is projected on for the shares, and not for the counts.", "The d shell of Ba is wide enough to take in part of the neighbours' states, so its weight at the Fermi level can be too high.", "These states are calculated without spin–orbit coupling, which would split At 6p, Au 5d and Ba 5p.", "The remaining notes are on the crystal's structure and ground state.", "Nearly all the compounds of At from which the hull is built are copies of like elements' compounds, so a missing competing phase is likelier than usual.", "Spin–orbit coupling, left out unless a result names it, is strong in At. In our r²SCAN tests it raised four astatides' formation energies by 0.2 eV per At atom, lowered KAtF₄'s by as much, and narrowed the astatides' gaps by up to 0.9 eV.", "The ground state's two gaps alone don't show whether spin–orbit coupling has inverted the bands."], "values": {"filled_shells": {"Ba 5p": {"electrons_per_atom": 6.0, "centre_eV": -14.55, "lower_mark_eV": -14.7, "upper_mark_eV": -14.4}, "Au 5d": {"electrons_per_atom": 9.8, "centre_eV": -4.88, "lower_mark_eV": -5.0, "upper_mark_eV": -4.7}, "At 6p": {"electrons_per_atom": 5.7, "centre_eV": -4.42, "lower_mark_eV": -5.1, "upper_mark_eV": -3.7}}, "states_at_the_fermi_level_per_eV_per_atom": 0.25, "mean_states_per_eV_per_atom_in_ranges_from_the_fermi_level": {"−1.5 to 0 eV": 0.33, "−0.3 to 0 eV": 0.57, "0 to 0.3 eV": 0.49, "0 to 1.5 eV": 0.84}, "shares_at_the_fermi_level_percent": {"Ba 5d": 65, "At 6p": 2, "Au 5d": 1, "the rest": 32}, "states_at_the_fermi_level_per_eV_per_atom_of_its_element": {"Ba 5d": 0.32, "Au 5d": 0.007, "At 6p": 0.021}}, "structure": {"cell": {"a": 4.672, "c": 26.696}, "sites": [["Ba", "6c", 0, 0, 0.2654], ["Au", "3a", 0, 0, 0], ["At", "3b", 0, 0, 0.5]], "relaxed_in": "r²SCAN+rVV10", "starting_structure": "a guess, made by putting other elements into another crystal's structure, with its cell estimated from like compounds, by learned potentials and a fit to DFT's volumes"}, "ground_state": {"method": "r²SCAN+rVV10", "program": "our DFT code", "energy_above_hull_meV_per_atom": 0, "magnetic_order": "none"}, "notes_on_the_results": {"notes": ["Within 1.5 eV of the Fermi level the density of states, per eV and atom and averaged over about 0.1 eV, is highest (1.19) at +1.40 eV. Unaveraged, it is under 0.002, as in a gap or a very light band, from about −3.52 to −1.32 eV."]}, "run_times": {"this_property": ["Our DFT code, r²SCAN+rVV10 single point with density of states, 2 runs (4 atoms, 7×7×7 k-mesh, 16×16×16 k-mesh for the density of states): 31 to 36 s each on 16 vCPUs (Intel Xeon).", "Of these, the runs added for the analysis of the shells (methods run: r²SCAN+rVV10) used 9.6 vCPU-minutes.", "Of these, the runs added for the analysis of the Fermi level (methods run: r²SCAN+rVV10) used 8.3 vCPU-minutes.", "A calculation may also rest on runs that weren't added for it."]}}